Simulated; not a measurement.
{"formula": "ZnB9N", "space_group": "R-3m", "property": "band gap", "method": {"name": "HSE06, without phonons or spin–orbit coupling, but for the values that name the coupling", "program": "dft", "known_error": "In our tests on 150 semiconductors to which it gave 1 to 4 eV, HSE06 missed the measured gap by 0.3 eV on average, and was up to about 1 eV too narrow in ionic ones."}, "notes": ["Coordinates of k are in the reciprocal axes of the conventional cell."], "values": {"band_gap_eV": 1.28, "gap_type": "indirect", "valence_top_at": "zone-boundary point k = (0, 0, 1.5)", "conduction_bottom_at": "zone-boundary point k = (0.5, 0, 0.5)", "least_direct_gap_eV": 2.11, "least_direct_gap_at": "zone-boundary point k = (0.5, 0, 0.5)", "band_gap_with_spin_orbit_eV": 1.28}, "structure": {"cell": {"a": 5.459, "c": 19.951}, "sites": [["Zn", "6c", 0, 0, 0.1938], ["B", "18h", 0.1077, 0.8923, 0.536], ["B", "18h", 0.1085, 0.8915, 0.067], ["B", "18h", 0.1564, 0.8436, 0.6834], ["N", "6c", 0, 0, 0.2972]], "relaxed_in": "r²SCAN", "starting_structure": "a guess, made by putting other elements into another crystal's structure, and relaxing or resizing it with learned potentials"}, "ground_state": {"method": "r²SCAN", "program": "dft", "energy_above_hull_meV_per_atom": 1, "band_gap_eV": 0.76, "magnetic_order": "none"}, "notes_on_the_results": {"notes": ["Spin–orbit coupling doesn't change the gap in r²SCAN on this structure, and so is taken not to change HSE06's."]}, "run_times": {"this_property": ["HSE06 single point with band energies (22 atoms, 108 k-points, bands at 2 k-points): 20 s on 16 vCPUs (AMD EPYC).", "r²SCAN+SOC single point with band energies (22 atoms, 108 k-points, with a search for the band edges over many further k-points): 10 s on 16 vCPUs (AMD EPYC).", "Together these used 8.0 vCPU-minutes.", "Of these, the runs added for a study of the band edges with spin–orbit coupling (methods run: r²SCAN+SOC) used 2.7 vCPU-minutes.", "A calculation may also rest on runs that weren't added for it."]}}